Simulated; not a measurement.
{"title": "Diffusion of S through Co, as an interstitial", "series": ["Light impurities in Co, between the sites", "S in elemental metals, between the sites"], "method": "Plane-wave PAW DFT in VASP 6.6.1, in a neutral periodic cell of the ideal crystal, of fixed size, with no spin–orbit coupling. The crystal is treated as wholly ferromagnetic, even above its Curie point, and RPBE leads since r²SCAN overstates such metals' magnetism. No other magnetic order was tried. The learned potentials PET-OMat-S 1.0 and PET-MAD-S 1.6 proposed structures and shaped the optimiser's steps, and give none of the values. RPBE relaxed them with quicker settings: a coarse 3×3×2 k-mesh, a smearing of 0.2 eV, a cutoff of 400 eV, and softer PAW datasets, some with fewer semicore shells. Those also gave the guest's force constants, by central differences with the host held still. Its final energies are single points at 500 eV, with the recommended or harder datasets, on a 6×6×5 mesh in the coarse mesh's density (Harris's energy), extrapolated from a smearing of 0.1 eV to none. For those each structure was given any symmetry that it had within 0.1 Å, and stretched to those datasets' lattice, which was relaxed at 800 eV. r²SCAN and PBEsol gave single points at those structures on the coarse mesh, stretched to each one's own lattice, and take RPBE's correction for the mesh and its force constants. Each relaxed its own gases and elements.", "search": "Between them the potentials found 5 forms and tried 67 paths. RPBE's runs on those that could matter numbered 13 for single points, 2 for relaxations and 5 for searches for saddles. Each new saddle that converged was followed down to its ends. Twenty random cases were searched again, harder and from another seed but with the same potentials. They gave no path that was over 0.02 eV (1%) lower. The guest may push out a host atom that stays near, but the crystal has no other defect. In a real film, grain boundaries are often much faster than the lattice.", "definitions": "A migration barrier is the highest saddle of the lowest path found on which the guest can travel without end in those directions, over its lowest form. Directions are on the conventional cell's three axes. The diffusivity is a lone interstitial's, from harmonic transition-state theory for each hop found, summed over the crystal's network of them. It counts only the guest's own vibrations, and leaves out the host's, tunnelling, recrossing, expansion, melting and changes of phase. The theory fails where a barrier is under a few kT, and an error of 0.1 eV is 0.75 decades at 400 °C. The activation energy and D₀ are those of the tangent to ln D against 1/kT. The permeability is the interstitials' steady flux times a film's thickness, with 1 bar of each named gas on one side and no guest on the other. It assumes a dilute solution, surfaces in equilibrium with the gases, and that no compound of the guest forms, so under a reactive gas it's only a coefficient, to be scaled down to the guest's real activity. A relaxation volume is the defect's swelling of the crystal at a fixed shape: the rise in the cell's pressure times its volume, over the bulk modulus for an even scaling of the perfect crystal. A free crystal's can differ much where the crystal is anisotropic or its atoms shift under pressure, and a small one even in sign. The strain energy is roughly what the even swelling would release, and hasn't been taken off.", "known_errors": "We found no sound measurement for this sort of guest and host, so these values are unchecked. In tests, a still finer mesh moved barriers by up to 0.04 eV (3%) in eight cases, harder datasets at 600 eV by up to 0.01 eV (1%) in six, and a self-consistent density by as much in five. The fine mesh's own correction can be 0.2 eV (about 10%), so the path that the coarse one chose may not be quite the lowest. The cell's size wasn't tested. Relaxation volumes come from the coarse mesh, and were up to 12% off for five interstitials, and probably about 20% for copper's vacancy, though one doubtful test gave 50%. A hop that seemed to lie well under the highest had only one single point, which can miss its top.", "host": {"name": "Co", "structure": "hexagonal close-packed", "space_group": "P6_3/mmc (194)", "RPBE lattice constants, Å": [2.516, 2.516, 4.067], "RPBE bulk modulus, under a uniform stretch with no relaxation, GPa": 189, "supercell": "96 sites, about 10 Å or more from their images", "moment, μB per atom": {"RPBE": 1.67, "r²SCAN": 1.8, "PBEsol": 1.56}}, "traps": "In RPBE, a vacancy binds this guest by 3.46 eV. With vacancies in equilibrium, RPBE has only about 10^-14 of the guests as interstitials at 400 °C. So a measured diffusivity would be that much lower, unless the guest moves faster with vacancies, which wasn't calculated. Such traps lower the effective diffusivity, but not the steady permeation by interstitials.", "values": {"migration barrier within the (0 0 1) plane, eV": {"static": {"RPBE": 0.5, "r²SCAN": 0.45, "PBEsol": 0.54}, "with zero-point energies": {"RPBE": 0.48, "r²SCAN": 0.43, "PBEsol": 0.52}}, "migration barrier in all three dimensions, eV": {"static": {"RPBE": 0.8, "r²SCAN": 0.9, "PBEsol": 0.85}, "with zero-point energies": {"RPBE": 0.79, "r²SCAN": 0.89, "PBEsol": 0.85}}, "agreement": "RPBE, r²SCAN and PBEsol put the lowest static barrier from 0.45 to 0.54 eV, a spread of 18% of RPBE's value.", "diffusivity in the fastest direction": {"direction, in RPBE at 400 °C": "within the (0 0 1) plane", "log₁₀ D, with D in m²/s": {"100 °C": {"RPBE": -13.2, "r²SCAN": -12.5, "PBEsol": -13.7}, "400 °C": {"RPBE": -10.1, "r²SCAN": -9.7, "PBEsol": -10.4}, "800 °C": {"RPBE": -8.7, "r²SCAN": -8.4, "PBEsol": -8.9}}, "activation energy at 400 °C, eV": {"RPBE": 0.51, "r²SCAN": 0.46, "PBEsol": 0.55}, "log₁₀ D₀ at 400 °C, with D₀ in m²/s": {"RPBE": -6.3, "r²SCAN": -6.3, "PBEsol": -6.3}}, "diffusivity in the slowest direction": {"direction, in RPBE at 400 °C": "along [0 0 1]", "log₁₀ D, with D in m²/s": {"100 °C": {"RPBE": -18.1, "r²SCAN": -19.5, "PBEsol": -18.9}, "400 °C": {"RPBE": -13.3, "r²SCAN": -14.1, "PBEsol": -13.8}, "800 °C": {"RPBE": -11.1, "r²SCAN": -11.6, "PBEsol": -11.4}}, "activation energy at 400 °C, eV": {"RPBE": 0.8, "r²SCAN": 0.9, "PBEsol": 0.85}, "log₁₀ D₀ at 400 °C, with D₀ in m²/s": {"RPBE": -7.3, "r²SCAN": -7.3, "PBEsol": -7.3}}, "log₁₀ of the permeability in the fastest direction, in atoms m⁻¹ s⁻¹": {"under S₂": {"100 °C": {"RPBE": -16.2, "r²SCAN": -17.3, "PBEsol": -10.3}, "400 °C": {"RPBE": -0.9, "r²SCAN": -1.5, "PBEsol": 2.4}, "800 °C": {"RPBE": 6.3, "r²SCAN": 6.0, "PBEsol": 8.4}}, "under H₂S and H₂": {"100 °C": {"RPBE": -23.5, "r²SCAN": -25.2, "PBEsol": -20.2}, "400 °C": {"RPBE": -3.9, "r²SCAN": -4.8, "PBEsol": -2.0}, "800 °C": {"RPBE": 5.4, "r²SCAN": 4.8, "PBEsol": 6.5}}}}, "the lowest form, in RPBE": {"form": "The guest lies 1.5 Å from the nearest site, which is one of Co.", "guest's nearest atoms' distances, Å": {"Co": [2.0, 2.01, 2.01, 2.16, 2.16, 2.2, 2.41]}, "guest's Bader charge, e": -0.7, "guest's Bader volume, Å³": 11.8, "guest's moment, μB": -0.01, "change in the cell's moment, μB": -2.9, "quanta of the guest's vibrations, meV": [37, 53, 57], "relaxation volume, Å³": 17.7, "strain energy of the fixed cell, eV": 0.17, "atoms around the guest (x y z from it, Å)": "Co 1.05 0.61 1.59; Co -0.68 1.47 -1.20; Co 0.93 -1.32 -1.20; Co -1.72 0.53 1.20; Co -0.41 -1.76 1.20; Co -1.72 -0.99 -0.96; Co 1.95 1.13 -0.84; Co -0.41 2.68 1.13; Co 2.12 -1.69 1.13; Co 0.80 0.46 -2.98; Co -3.04 1.21 -0.90; Co -0.47 -3.24 -0.90"}, "the highest saddle for travel within the (0 0 1) plane, in RPBE": {"on a hop in which": "the guest moves 1.69 Å", "form": "The guest lies 1.03 Å from the nearest site, which is one of Co. Site with no atom of its own within 0.7 Å: Co (1.0 Å from the guest). An atom of Co (1.9 Å from the guest) lies off the sites, or shares one.", "guest's nearest atoms' distances, Å": {"Co": [1.95, 1.99, 2.11, 2.11, 2.35, 2.35]}, "guest's Bader charge, e": -0.67, "guest's Bader volume, Å³": 12.2, "guest's moment, μB": -0.01, "change in the cell's moment, μB": -2.8, "quanta of the guest's vibrations across the path, meV": [35, 70], "relaxation volume, Å³": 18.4, "strain energy of the fixed cell, eV": 0.19, "atoms around the guest (x y z from it, Å)": "Co -1.33 0.77 -1.20; Co 0.85 -0.49 1.72; Co 1.94 0.40 -0.71; Co 0.62 -1.88 -0.71; Co -1.90 -0.34 1.33; Co -0.65 1.82 1.33; Co 0.56 2.56 -0.72; Co -1.94 -1.77 -0.72; Co 0.53 -0.30 -2.72; Co 1.89 1.83 1.37; Co -0.64 -2.55 1.37"}, "the highest saddle for travel in all three dimensions, in RPBE": {"on a hop in which": "the guest moves 1.79 Å", "form": "The guest lies 1.45 Å from the nearest site, which is one of Co.", "guest's nearest atoms' distances, Å": {"Co": [1.94, 1.94, 1.94, 2.48, 2.48, 2.48, 2.48, 2.48, 2.48]}, "guest's Bader charge, e": -0.64, "guest's Bader volume, Å³": 11.7, "guest's moment, μB": -0.01, "change in the cell's moment, μB": -3.0, "quanta of the guest's vibrations across the path, meV": [65, 65], "relaxation volume, Å³": 18.5, "strain energy of the fixed cell, eV": 0.19, "atoms around the guest (x y z from it, Å)": "Co 0.00 1.94 0.00; Co 1.68 -0.97 0.00; Co -1.68 -0.97 0.00; Co 1.27 0.73 1.99; Co -1.27 0.73 1.99; Co 0.00 -1.47 1.99; Co 1.27 0.73 -1.99; Co -1.27 0.73 -1.99; Co 0.00 -1.47 -1.99; Co 2.56 1.48 0.00; Co -2.56 1.48 0.00; Co 0.00 -2.96 0.00"}, "path": {"about": "These hops can be repeated without end, with any steps between forms that differ by under 0.35 Å, which are taken to have no barrier and aren't listed. Energies here are RPBE's with the quicker settings, which can be 0.1 eV or more off, over form A, which is the lowest. A form with no energy wasn't fully relaxed in DFT, and its shape may be a learned potential's.", "forms": {"A": {"energy, eV": 0.0, "form": "The guest lies 1.5 Å from the nearest site, which is one of Co.", "guest's nearest atoms' distances, Å": {"Co": [2.0, 2.01, 2.01, 2.16, 2.16, 2.2, 2.41]}}}, "hops": [{"from": "A", "to": "A", "top, eV": null, "note": "No saddle was shown to join these forms. The path is a learned potential's or a straight one, which DFT checked only by single points."}, {"from": "A", "to": "A", "in which": "the guest moves 1.69 Å", "top, eV": 0.5}]}, "run_times": ["a perfect crystal, relaxed in r²SCAN in VASP, 2 runs (2 atoms): 189 to 415 s each on 32 vCPUs (AMD EPYC).", "a perfect crystal, relaxed in PBEsol in VASP, 2 runs (2 atoms): 140 to 154 s each on 32 vCPUs (AMD EPYC).", "a perfect crystal, relaxed in RPBE in VASP, 3 runs (2 atoms): 172 to 282 s each on 32 vCPUs (AMD EPYC).", "a reference gas, relaxed in r²SCAN in VASP, with its vibrations, 3 runs (2 to 3 atoms): 197 to 384 s each on 16 vCPUs (AMD EPYC).", "a reference gas, relaxed in PBEsol in VASP, with its vibrations, 3 runs (2 to 3 atoms): 159 to 232 s each on 16 vCPUs (AMD EPYC).", "a reference gas, relaxed in RPBE in VASP, with its vibrations, 3 runs (2 to 3 atoms): 90 to 222 s each on 16 vCPUs (AMD EPYC, Intel Xeon).", "single points in RPBE in VASP, with Bader charges by critic2, and RPBE's levels on the fine mesh, 5 runs (96 to 97 atoms): 5,203 to 8,835 s each on 32 vCPUs (AMD EPYC, Intel Xeon).", "a r²SCAN single point in VASP, on the coarse mesh, 5 runs (96 to 97 atoms): 3,938 to 7,433 s each on 16 vCPUs (AMD EPYC, Intel Xeon).", "a PBEsol single point in VASP, on the coarse mesh, 5 runs (96 to 97 atoms): 2,553 to 3,757 s each on 16 vCPUs (AMD EPYC, Intel Xeon).", "a search for forms and paths with the learned potential PET-OMat-S 1.0, which only proposes structures (97 atoms): 387 s on 8 vCPUs (AMD EPYC).", "a search for forms and paths with the learned potential PET-MAD-S 1.6, which only proposes structures (97 atoms): 501 s on 8 vCPUs (AMD EPYC).", "the choice of the next runs, with any further paths from the learned potential PET-OMat-S 1.0, 7 runs: 2 to 3 s each on 4 vCPUs (AMD EPYC, Intel Xeon).", "a RPBE single point in VASP, to screen a proposed structure, 13 runs (97 atoms): 1,729 to 4,138 s each on 16 vCPUs (AMD EPYC, Intel Xeon).", "a RPBE relaxation in VASP, with the guest's force constants, 2 runs (97 atoms): 4,875 to 30,024 s each on 32 vCPUs (AMD EPYC, Intel Xeon).", "a RPBE search for a saddle in VASP, with the guest's force constants and a descent to its ends, 5 runs (97 atoms): 11,491 to 18,362 s each on 32 vCPUs (AMD EPYC, Intel Xeon)."]}